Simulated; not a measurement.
{"subject": "a clean grain boundary", "material": "IrAl (CsCl type)", "boundary": "Σ27 (552)[1-10] symmetric tilt boundary", "method": "Plane-wave PAW DFT in our DFT code, at 0 K, without vibrations or spin–orbit coupling. The cell is a periodic bicrystal of 120 atoms, with two equivalent boundaries about 13 Å apart. r²SCAN relaxed its atoms (to 0.01 eV/Å, from a shaken start in place of the program's test for saddles) and its third vector, with the other two held at r²SCAN's bulk lattice. The boundary's energy is the bicrystal's excess over the perfect crystal, on the same k-points in the plane. The work of separation is the energy to part one boundary into two faces in the same repeat, so it has no plastic work and no larger reconstruction. The faces are as the cut leaves them, and may keep part of the boundary. r²SCAN relaxed the faces on a coarser mesh, and their energy is on the bicrystal's. The values in PBEsol and RPBE are single points on r²SCAN's structures, scaled evenly to each method's own bulk volume. The bicrystal's mesh has 56 k-points, a Gaussian smearing of 0.15 eV is extrapolated to none, and the smooth cutoff's middle is 570 eV in r²SCAN, 450 eV in PBEsol and 450 eV in RPBE. The search for lower electronic states was on for these energies.", "search": "Potentials only proposed the structures. 1,850 trials, many with annealing, varied the grains' slide and the boundary's number of atoms, in repeats of up to 2 coincidence cells, at the crystal's own composition. Most ran on the learned potential NEP89, and the learned potential PET-MAD ranked the best. The first two searches, which were independent, did not end on the same energy. r²SCAN relaxed 5 candidates, and this is the lowest that ended soundly, or the simplest within 0.003 J/m² plus 0.7% of it. The cut is the weakest that the potential found among 105 flat and wavy ones.", "lab_check": "Our energies of conducting compounds' boundaries have no lab check, as we found no usable measurement.", "our_tests": "These are of samples from all our crystals. Of 62 boundaries searched again, about three times as long and from other seeds, 4 fell by 3 to 5% in energy and no other by over 1%. In 30, grains 1.7 times as thick changed the energy by 1.3% on average (at most 6.5%), and the excess volume by 0.03 Å (10% of its mean). Relaxing 13 again, with no symmetry and the program's own tolerances and test for saddles, left 12 within 0.5%, while one grain of the other transformed. On six, VASP's r²SCAN was within 3% of our DFT code's in the work of separation, and in the energy within 4%, or 0.003 J/m² for a twin of 0.02.", "doubts": ["Its work of separation is an upper bound, as a larger repeat or a further search may find a weaker cut.", "Some of these results are doubtful; see the notes after them."], "geometry": {"relation": "The upper grain is the lower one turned by 180° about the boundary's normal.", "disorientation_deg": 31.6, "lower_grain's_directions": {"x": "[1-10]", "y": "[11-5]"}, "r²SCAN_lattice_constants_A": [2.994, 2.994, 2.994], "in_series": ["symmetric tilt about [1-10], at 148.4° (the tilt angle, which is 0° on (001))"]}, "boundary_energy_J_m2": {"r²SCAN": 1.556, "PBEsol": 1.503, "RPBE": 1.306}, "work_of_separation_J_m2": {"r²SCAN": 3.23, "PBEsol": 3.42, "RPBE": 2.65}, "agreement": "The methods agree on the sign of the boundary's energy, and span 16% of r²SCAN's value. The methods agree on the sign of the work of separation, and span 24% of r²SCAN's value.", "r²SCAN_form": {"about": "A bond joins unlike atoms within 3.24 Å, so any between like atoms go uncounted. An atom is disturbed if its nearest shells, of twelve or more atoms, lie, as a root mean square, over a tenth of the shortest bond from their places in either grain. A hole's radius is the distance from its middle to the nearest nucleus. Counts are for one boundary.", "excess_volume_A3_per_A2": 0.54, "repeat_in_coincidence_cells": 1, "repeat's_area_A2": 65.9, "the_boundary's_plane_is": "a glide plane", "disturbed_atoms_per_nm2": 45.6, "net_bonds_missing_per_nm2": 12.1, "bonds_cut_in_separation_per_nm2": 24.3, "shortest_distances_A": {"bicrystal": {"Al–Al": 2.78, "Al–Ir": 2.32, "Ir–Ir": 2.73}, "bulk": {"Al–Al": 2.99, "Al–Ir": 2.59, "Ir–Ir": 2.99}}, "roomiest_hole's_radius_A": {"bicrystal": 2.13, "bulk": 1.67}}, "r²SCAN_sites": {"about": "The 12 most disturbed of the boundary's unlike sites, and then the bulk's.", "columns": ["element", "height_over_the_boundary_A", "in_each_repeat", "bonds", "shortest_bond_A", "mean_bond_A", "voronoi_volume_A3", "bader_charge_e"], "rows": [["Al", 1.6, 2, 8, 2.6, 2.79, 16.4, 2.1], ["Ir", 0.01, 2, 7, 2.5, 2.61, 14.3, -2.49], ["Al", 1.22, 2, 6, 2.32, 2.47, 13.1, 2.27], ["Al", 0.99, 2, 9, 2.58, 2.87, 17.6, 2.03], ["Ir", 1.14, 2, 8, 2.56, 2.64, 14.8, -2.67], ["Ir", 2.77, 2, 7, 2.37, 2.54, 13.1, -2.68], ["Ir", 1.88, 2, 7, 2.54, 2.61, 14.0, -2.39], ["Al", 0.45, 2, 7, 2.57, 2.65, 14.5, 2.2], ["Al", 1.34, 2, 7, 2.54, 2.59, 14.8, 2.21], ["Al", 2.99, 2, 7, 2.57, 2.6, 13.9, 2.26], ["Ir", 1.95, 2, 7, 2.54, 2.65, 15.5, -1.92], ["Ir", 3.32, 2, 8, 2.42, 2.64, 13.9, -2.19], ["Ir", "bulk", null, 8, 2.59, 2.59, 13.4, -2.33], ["Al", "bulk", null, 8, 2.59, 2.59, 13.4, 2.33]]}, "r²SCAN_other_forms": [{"repeat_in_coincidence_cells": 2, "boundary_energy_J_m2": 1.621, "excess_volume_A3_per_A2": 0.45}, {"repeat_in_coincidence_cells": 2, "boundary_energy_J_m2": 1.621, "excess_volume_A3_per_A2": 0.45}], "r²SCAN_structure": {"about": "The relaxed bicrystal, in Cartesian Å. One boundary lies at z = 12.77, and the other at about 0.", "cell": [[4.234, 0.0, 0.0], [0.0, 15.555, 0.0], [0.0, 0.0, 25.531]], "atoms": ["Ir 3.18 14.27 0.01", "Al 1.06 5.10 0.45", "Al 3.18 8.87 0.99", "Ir 3.18 3.59 1.01", "Ir 1.06 10.55 1.14", "Al 3.18 12.01 1.22", "Al 1.06 2.14 1.34", "Al 1.06 14.91 1.60", "Ir 3.18 0.84 1.88", "Ir 1.06 7.31 1.95", "Al 3.18 5.85 2.40", "Ir 3.18 13.81 2.77", "Ir 1.06 4.35 2.91", "Al 1.06 12.37 2.99", "Ir 3.18 10.81 3.32", "Al 3.18 2.90 3.42", "Al 1.06 9.35 3.47", "Ir 1.06 1.53 3.90", "Ir 3.18 7.93 3.97", "Al 3.18 0.16 4.34", "Al 1.06 6.48 4.35", "Ir 1.06 14.29 4.74", "Ir 3.18 5.01 4.88", "Al 3.18 12.83 5.05", "Ir 1.06 11.37 5.35", "Al 1.06 3.56 5.38", "Al 3.18 9.92 5.69", "Ir 3.18 2.16 5.92", "Ir 1.06 8.49 5.99", "Al 1.06 0.71 6.36", "Al 3.18 7.07 6.40", "Ir 3.18 14.85 6.77", "Ir 1.06 5.62 6.85", "Al 1.06 13.41 7.07", "Al 3.18 4.22 7.39", "Ir 3.18 11.97 7.42", "Al 1.06 10.51 7.72", "Ir 1.06 2.77 7.89", "Ir 3.18 9.05 8.03", "Al 3.18 1.29 8.41", "Al 1.06 7.61 8.42", "Ir 1.06 15.40 8.80", "Ir 3.18 6.24 8.86", "Al 3.18 13.99 9.30", "Al 1.06 4.88 9.35", "Ir 1.06 12.53 9.44", "Al 3.18 10.96 9.78", "Ir 3.18 3.43 9.86", "Ir 1.06 9.52 9.99", "Al 1.06 1.93 10.36", "Ir 3.18 0.47 10.82", "Ir 1.06 6.94 10.88", "Al 3.18 8.43 11.17", "Al 3.18 5.64 11.43", "Al 1.06 11.32 11.54", "Ir 3.18 12.78 11.62", "Ir 1.06 4.19 11.76", "Al 1.06 14.46 11.78", "Al 3.18 2.68 12.31", "Ir 1.06 9.06 12.76", "Ir 1.06 1.28 12.78", "Al 3.18 10.46 13.22", "Al 1.06 6.68 13.75", "Ir 1.06 11.97 13.77", "Ir 3.18 5.01 13.91", "Al 1.06 3.54 13.99", "Al 3.18 13.41 14.10", "Al 3.18 0.65 14.37", "Ir 1.06 14.72 14.65", "Ir 3.18 8.24 14.71", "Al 1.06 9.70 15.17", "Ir 1.06 1.74 15.54", "Ir 3.18 11.20 15.67", "Al 3.18 3.18 15.75", "Ir 1.06 4.75 16.09", "Al 1.06 12.66 16.18", "Al 3.18 6.21 16.23", "Ir 3.18 14.02 16.67", "Ir 1.06 7.63 16.73", "Al 1.06 15.39 17.11", "Al 3.18 9.07 17.12", "Ir 3.18 1.27 17.51", "Ir 1.06 10.54 17.64", "Al 1.06 2.73 17.81", "Ir 3.18 4.19 18.11", "Al 3.18 11.99 18.14", "Al 1.06 5.63 18.46", "Ir 1.06 13.40 18.68", "Ir 3.18 7.07 18.76", "Al 3.18 14.85 19.13", "Al 1.06 8.48 19.17", "Ir 1.06 0.71 19.54", "Ir 3.18 9.93 19.62", "Al 3.18 2.15 19.84", "Al 1.06 11.34 20.16", "Ir 1.06 3.59 20.18", "Al 3.18 5.05 20.48", "Ir 3.18 12.79 20.65", "Ir 1.06 6.51 20.79", "Al 1.06 14.26 21.18", "Al 3.18 7.94 21.19", "Ir 3.18 0.15 21.56", "Ir 1.06 9.31 21.63", "Al 1.06 1.57 22.06", "Al 3.18 10.68 22.11", "Ir 3.18 3.03 22.21", "Al 1.06 4.60 22.54", "Ir 1.06 12.13 22.62", "Ir 3.18 6.03 22.76", "Al 3.18 13.63 23.13", "Ir 1.06 15.09 23.59", "Ir 3.18 8.62 23.65", "Al 1.06 7.13 23.93", "Al 1.06 9.92 24.19", "Al 3.18 4.23 24.31", "Ir 1.06 2.77 24.39", "Ir 3.18 11.37 24.52", "Al 3.18 1.10 24.55", "Al 1.06 12.88 25.08", "Ir 3.18 6.50 25.52"]}, "notes_on_the_results": {"doubts": ["Few or none of the search's random starts led straight to this form, so a lower one may well exist.", "The grains are distorted even in their middles (an atom's neighbours lie up to 0.13 Å from their places), so the two boundaries interact. ", "Its other forms may differ from it only in their grains' thickness."]}, "run_times": ["search for the boundary's low forms, on the learned potential NEP89 (in LAMMPS) and the learned potential PET-MAD, 4 runs: 766 to 1,928 s each on 16 vCPUs (AMD EPYC).", "r²SCAN relaxation of the bulk, in our DFT code (2 atoms): 16 s on 16 vCPUs (AMD EPYC).", "r²SCAN relaxation of one form of the boundary, with single points of it and of the perfect crystal, in our DFT code, 3 runs (120 to 124 atoms): 281 to 650 s each on 16 vCPUs (AMD EPYC).", "r²SCAN relaxation of one form of the boundary, with single points of it and of the perfect crystal, in our DFT code, 2 runs (252 atoms): 488 to 526 s each on 32 vCPUs (AMD EPYC).", "r²SCAN single points of the bicrystal and the perfect crystal, in our DFT code, 3 runs (120 to 252 atoms): 439 to 2,837 s each on 32 vCPUs (AMD EPYC).", "search for the weakest cut, on the learned potential PET-MAD (120 atoms): 132 s on 16 vCPUs (AMD EPYC).", "r²SCAN relaxation and single point of the cleaved cell, in our DFT code (120 atoms): 1,575 s on 32 vCPUs (AMD EPYC).", "PBEsol relaxation of the bulk, in our DFT code (2 atoms): 14 s on 16 vCPUs (AMD EPYC).", "PBEsol single points of the bicrystal and the perfect crystal, in our DFT code (62 atoms): 569 s on 16 vCPUs (AMD EPYC).", "PBEsol single point of the cleaved cell, in our DFT code (120 atoms): 352 s on 32 vCPUs (AMD EPYC).", "RPBE relaxation of the bulk, in our DFT code (2 atoms): 12 s on 16 vCPUs (AMD EPYC).", "RPBE single points of the bicrystal and the perfect crystal, in our DFT code (120 atoms): 335 s on 16 vCPUs (AMD EPYC).", "RPBE single point of the cleaved cell, in our DFT code (120 atoms): 491 s on 32 vCPUs (AMD EPYC).", "r²SCAN single points of the bicrystal and the perfect crystal, in our DFT code, in which at least one calculation stopped for want of memory: 2,340 s on 32 vCPUs (Intel Xeon)."]}